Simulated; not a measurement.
{"formula": "Y2AgSn", "space_group": "Amm2", "property": "orbital make-up of the electronic states", "method": {"name": "r²SCAN, with Löwdin's projections of the states", "program": "our DFT code", "known_error": "In our tests on 61 crystals, our DFT code and VASP agreed within 0.05 eV on a centre and 1 point on a share nine times in ten, but another choice of orbitals often changes a share by 10 to 60% of itself, and typically moves a centre by 0.1 eV, or by 0.3 for an early metal's d and 0.7 for a metal's p."}, "notes": ["Our DFT code projects the states on free atoms' orbitals, made orthogonal by Löwdin's method, and our own script averages over energy, so counts and shares are approximate.", "A shell's centre is the mean energy of the middle 80% of its filled states, over all its element's atoms, and its marks are the means around their 10% and 90% points. Its count includes its share of the bonds, so a formally empty shell has one too.", "Energies are from the Fermi level, and states are counted down to −12 eV, or −17 for Y 4d, Sn 5s and Sn 5p. A shell may have gaps between its marks, so its centre is a mean and needn't be a level. Weight in a distant band can pull a mark far out, and the centre too.", "Densities of states are of both spins, and are converged to about 5%, except beside narrow peaks and in dips. Those at the Fermi level are averaged over about 0.1 eV, so beside a steep edge they take in its tail.", "The rest of the states lies in shells that aren't named, such as most elements' outer s, or in no orbital, as between the atoms. Most metals' empty p shells aren't projected on, so their neighbours' counts and shares take in part of that weight.", "The d shell of Y is wide enough to take in part of the neighbours' states, so its weight in the filled states and at the Fermi level can be too high.", "These states are calculated without spin–orbit coupling, which would split Sn 5p."], "values": {"filled_shells": {"Y 4d": {"electrons_per_atom": 1.9, "centre_eV": -1.83, "lower_mark_eV": -5.6, "upper_mark_eV": -0.3}, "Ag 4d": {"electrons_per_atom": 9.7, "centre_eV": -5.23, "lower_mark_eV": -5.4, "upper_mark_eV": -4.8}, "Sn 5s": {"electrons_per_atom": 1.4, "centre_eV": -7.64, "lower_mark_eV": -8.4, "upper_mark_eV": -4.2}, "Sn 5p": {"electrons_per_atom": 3.4, "centre_eV": -2.11, "lower_mark_eV": -4.5, "upper_mark_eV": -0.7}}, "states_at_the_fermi_level_per_eV_per_atom": 0.5, "mean_states_per_eV_per_atom_in_ranges_from_the_fermi_level": {"−1.5 to 0 eV": 0.69, "−0.3 to 0 eV": 0.47, "0 to 0.3 eV": 0.85, "0 to 1.5 eV": 0.74}, "shares_at_the_fermi_level_percent": {"Y 4d": 74, "Sn 5p": 5, "Ag 4d": 3, "the rest": 18}, "states_at_the_fermi_level_per_eV_per_atom_of_its_element": {"Y 4d": 0.74, "Ag 4d": 0.052, "Sn 5s": 0.007, "Sn 5p": 0.11}}, "structure": {"cell": {"a": 4.445, "b": 4.228, "c": 11.323}, "sites": [["Y", "2a", 0, 0, 0], ["Y", "2b", 0.5, 0, 0.2795], ["Ag", "2a", 0, 0, 0.7253], ["Sn", "2b", 0.5, 0, 0.5594]], "relaxed_in": "r²SCAN", "starting_structure": "a guess, made by putting other elements into a known structure and scaling its cell"}, "ground_state": {"method": "r²SCAN", "program": "our DFT code", "energy_above_hull_meV_per_atom": 68, "magnetic_order": "none"}, "notes_on_the_results": {"notes": ["Within 1.5 eV of the Fermi level the density of states, per eV and atom and averaged over about 0.1 eV, is highest (1.08) at +0.30 eV. Within 1.5 eV of the Fermi level it is lowest (0.46) at −0.05 eV."]}, "run_times": {"this_property": ["Our DFT code, r²SCAN single point with density of states (4 atoms, 648 k-points, 4,335-point k-mesh for the density of states): 27 s on 16 vCPUs (AMD EPYC)."]}}